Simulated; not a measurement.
{"property": "energy of slip along a plane", "host": "CuBe", "host_structure": "B2", "slip": "slip by 1/2[1 -1 1] on (1 1 0)", "series": ["The slip by 1/2[1 -1 1] on (1 1 0) in B2 crystals", "Slip in B2 CuBe"], "definition": "It's the generalised stacking-fault energy: the excess over the perfect crystal, for each unit of area, as the crystal above a plane slips on that below. Its highest value is the unstable fault energy, and isn't a dislocation's Peierls barrier. On the straight path the atoms and the cell relax only along the normal. On the free path they also relax sideways, at right angles to the vector. No atom relaxes along the vector, and the plane keeps its smallest cell, so a lower route may exist.", "method": "r²SCAN, with plane waves and PAW, in a leaning periodic cell of 24 atoms with no vacuum, and one slip plane in its 23 Å. The learned potential PET-MAD mapped 99 shifts, up to 0.8 Å to either side of the straight path. Its lowest route gave the free path's starts. The plane waves faded out smoothly about a cutoff of 450 eV, with Gaussian smearing of 0.2 eV, and energies are taken to zero width. It was relaxed on 21×15×3 k-points, and its energy is on 30×22×4. The DFT code's search for lower electronic states ran on each final structure, on the coarser mesh, and included magnetic ones. PBEsol, RPBE and LDA repeated the highest points and the end as single points on r²SCAN's structures, at 360, 360 and 360 eV. The structures were scaled by 0.997 for PBEsol, 1.018 for RPBE and 0.985 for LDA, which brings the pure host to that functional's own volume. There is no spin–orbit coupling, and no vibration or temperature. Neighbours are listed out to 2.82 Å, or to 1.22 times the nearest one's distance if that is more.", "known_errors": "The energy of slip hasn't been checked against measurements. Cells half as long again moved six curves' tops by 0.3% on average. A search on a wider grid, with about four times the points, found no lower unbroken path for any of 20 curves drawn at random.", "geometry_r2SCAN": {"vector_in_the_printed_cells_ang": [-1.336, -1.89, 0.0], "its_length_ang": 2.315, "gap_between_the_atomic_planes_ang": 1.89}, "straight_path": {"highest_energy_mJ_per_m2": {"r2SCAN": 781, "PBEsol": 762, "RPBE": 681, "LDA": 794}, "agreement": "The methods agree on the sign. They span 113, or 15% of their mean size.", "its_share_of_the_vector": 0.53, "steepest_slope_r2SCAN_GPa": 10.36, "curve_r2SCAN": {"share_of_the_vector": [0.1, 0.2, 0.3, 0.4, 0.5, 0.53, 0.6, 0.7, 0.8, 0.9, 1.0], "energy_mJ_per_m2": [86.4, 295, 529, 704, 778, 781, 758, 648, 490, 351, 294], "restoring_stress_GPa": [7.06, 10.24, 9.29, 5.48, 1.12, -0.04, -2.95, -6.23, -6.92, -4.61, 0.0], "expansion_along_the_normal_ang": [0.02, 0.05, 0.09, 0.12, 0.14, 0.14, 0.14, 0.12, 0.09, 0.06, 0.05], "shortest_distance_across_the_plane_ang": ["Be–Cu 2.26", "Cu–Be 2.26", "Cu–Be 2.28", "Cu–Be 2.32", "Be–Be 2.32", "Be–Be 2.31", "Be–Be 2.28", "Be–Be 2.24", "Be–Be 2.22", "Be–Be 2.24", "Be–Be 2.29"]}, "at_the_highest_point_r2SCAN": {"on_the_coarser_mesh_mJ_per_m2": 781, "nearest_inequivalent_atoms": [{"element": "Be", "height_ang": -2.95, "neighbours_ang": "2 Cu at 2.296, 2 Cu at 2.304, 4 Cu at 2.315, 2 Be at 2.659, 2 Be at 2.673, 2 Be at 2.693", "bader_charge_e": 1.46}, {"element": "Cu", "height_ang": -1.08, "neighbours_ang": "2 Be at 2.296, 4 Be at 2.315, 1 Be at 2.373, 1 Cu at 2.396, 2 Cu at 2.633, 2 Cu at 2.673", "bader_charge_e": -1.37}, {"element": "Be", "height_ang": 0.98, "neighbours_ang": "1 Be at 2.306, 6 Cu at 2.314, 1 Cu at 2.373, 2 Be at 2.673, 2 Be at 2.693", "bader_charge_e": 1.37}, {"element": "Cu", "height_ang": 1.03, "neighbours_ang": "2 Be at 2.296, 4 Be at 2.315, 1 Be at 2.373, 1 Cu at 2.396, 2 Cu at 2.633, 2 Cu at 2.673", "bader_charge_e": -1.37}, {"element": "Cu", "height_ang": 2.86, "neighbours_ang": "6 Be at 2.314, 2 Be at 2.326, 2 Cu at 2.633, 2 Cu at 2.673, 2 Cu at 2.687", "bader_charge_e": -1.45}, {"element": "Be", "height_ang": 2.9, "neighbours_ang": "2 Cu at 2.296, 2 Cu at 2.304, 4 Cu at 2.315, 2 Be at 2.659, 2 Be at 2.673, 2 Be at 2.693", "bader_charge_e": 1.46}], "cell_ang": [[2.673, 0.0, 0.0], [0.0, 3.78, 0.0], [-0.708, -1.002, 22.819]], "atoms_ang": ["Cu 0.000 1.890 1.004", "Be 1.336 0.000 1.002", "Cu 0.000 0.000 2.894", "Be 1.336 1.890 2.893", "Cu 0.000 1.890 4.781", "Be 1.336 0.000 4.783", "Cu 0.000 0.000 6.670", "Be 1.336 1.890 6.676", "Cu 0.000 1.890 8.579", "Be 1.336 0.000 8.547", "Cu 0.000 0.000 10.413", "Be 1.336 1.890 10.465", "Cu 1.964 0.888 12.523", "Be 0.628 2.778 12.471", "Cu 1.964 2.778 14.357", "Be 0.628 0.888 14.389", "Cu 1.964 0.888 16.266", "Be 0.628 2.778 16.260", "Cu 1.964 2.778 18.155", "Be 0.628 0.888 18.153", "Cu 1.964 0.888 20.042", "Be 0.628 2.778 20.043", "Cu 1.964 2.778 21.932", "Be 0.628 0.888 21.934"]}}, "free_path": {"highest_energy_mJ_per_m2": {"r2SCAN": 755, "PBEsol": 733, "RPBE": 652, "LDA": 761}, "agreement": "The methods agree on the sign. They span 109, or 15% of their mean size.", "its_share_of_the_vector": 0.5, "curve_r2SCAN": {"share_of_the_vector": [0.1, 0.2, 0.3, 0.4, 0.5, 0.6, 0.7, 0.8, 0.9, 1.0], "energy_mJ_per_m2": [61.5, 242, 494, 698, 755, 668, 484, 334, 290, 294], "restoring_stress_GPa": [5.33, 9.99, 10.84, 6.02, -0.76, -6.66, -8.23, -4.15, -0.09, 0.02], "expansion_along_the_normal_ang": [0.01, 0.04, 0.08, 0.12, 0.13, 0.11, 0.07, 0.05, 0.05, 0.05], "move_to_the_side_ang": [0.1, 0.16, 0.14, 0.04, -0.08, -0.21, -0.28, -0.27, -0.17, -0.01], "shortest_distance_across_the_plane_ang": ["Cu–Be 2.31", "Cu–Be 2.32", "Be–Be 2.32", "Cu–Be 2.33", "Cu–Be 2.31", "Cu–Be 2.30", "Cu–Be 2.31", "Be–Be 2.33", "Be–Be 2.30", "Be–Be 2.29"]}, "at_the_highest_point_r2SCAN": {"on_the_coarser_mesh_mJ_per_m2": 755, "nearest_inequivalent_atoms": [{"element": "Cu", "height_ang": -2.9, "neighbours_ang": "1 Be at 2.300, 1 Be at 2.309, 4 Be at 2.315, 2 Be at 2.323, 1 Cu at 2.639, 1 Cu at 2.653, 2 Cu at 2.673, 2 Cu at 2.681", "bader_charge_e": -1.47}, {"element": "Be", "height_ang": 1.0, "neighbours_ang": "1 Cu at 2.291, 1 Cu at 2.300, 2 Cu at 2.311, 2 Cu at 2.315, 1 Cu at 2.339, 1 Be at 2.365, 3 Be at 2.673, 1 Be at 2.682", "bader_charge_e": 1.4}, {"element": "Cu", "height_ang": 1.03, "neighbours_ang": "2 Be at 2.292, 1 Be at 2.307, 3 Be at 2.314, 1 Be at 2.339, 1 Cu at 2.434, 1 Cu at 2.639, 1 Cu at 2.653, 2 Cu at 2.673", "bader_charge_e": -1.38}, {"element": "Cu", "height_ang": 2.88, "neighbours_ang": "1 Be at 2.300, 1 Be at 2.309, 4 Be at 2.315, 2 Be at 2.323, 1 Cu at 2.639, 1 Cu at 2.653, 2 Cu at 2.673, 2 Cu at 2.681", "bader_charge_e": -1.47}, {"element": "Be", "height_ang": 2.9, "neighbours_ang": "1 Cu at 2.292, 3 Cu at 2.308, 4 Cu at 2.315, 2 Be at 2.667, 3 Be at 2.673, 1 Be at 2.682", "bader_charge_e": 1.46}, {"element": "Cu", "height_ang": 4.78, "neighbours_ang": "2 Be at 2.308, 6 Be at 2.314, 4 Cu at 2.673, 2 Cu at 2.681", "bader_charge_e": -1.45}], "cell_ang": [[2.673, 0.0, 0.0], [0.0, 3.78, 0.0], [-0.737, -0.897, 22.81]], "atoms_ang": ["Cu -0.030 1.911 0.963", "Be 1.306 0.021 0.961", "Cu -0.030 0.021 2.852", "Be 1.306 1.911 2.852", "Cu -0.030 1.911 4.739", "Be 1.306 0.021 4.742", "Cu -0.029 0.021 6.630", "Be 1.307 1.911 6.631", "Cu -0.029 1.911 8.532", "Be 1.308 0.020 8.513", "Cu -0.016 0.011 10.384", "Be 1.299 1.916 10.409", "Cu 1.891 1.025 12.460", "Be 0.575 2.900 12.434", "Cu 1.904 2.906 14.312", "Be 0.567 1.016 14.331", "Cu 1.904 1.016 16.214", "Be 0.568 2.906 16.212", "Cu 1.905 2.905 18.104", "Be 0.568 1.016 18.102", "Cu 1.905 1.015 19.992", "Be 0.569 2.905 19.992", "Cu 1.905 2.905 21.881", "Be 0.569 1.015 21.883"]}}, "energy_at_the_straight_path's_end_mJ_per_m2": {"r2SCAN": 294, "PBEsol": 322, "RPBE": 288, "LDA": 346}, "perfect_crystal_r2SCAN": {"space_group": "Pm-3m (221)", "unstrained_cell_to_which_the_indices_refer": {"a_ang": 2.673, "b_ang": 2.673, "c_ang": 2.673, "alpha": 90.0, "beta": 90.0, "gamma": 90.0}, "bulk_modulus_at_fixed_shape_and_sites_GPa": 154, "atoms": [{"element": "Cu", "neighbours_ang": "8 Be at 2.315, 6 Cu at 2.673", "bader_charge_e": -1.45}, {"element": "Be", "neighbours_ang": "8 Cu at 2.315, 6 Be at 2.673", "bader_charge_e": 1.45}]}, "run_times": ["r²SCAN relaxation of the perfect crystal, in the DFT code (2 atoms): 13 s on 8 vCPUs (AMD EPYC).", "a search of paths of slip on the learned potential PET-MAD (14 atoms): 25 s on 16 vCPUs (AMD EPYC).", "r²SCAN single points of the perfect crystal, in the DFT code (24 atoms): 247 s on 8 vCPUs (AMD EPYC 9755).", "r²SCAN relaxations and single points along a slip, in the DFT code, 4 runs (24 atoms): 661 to 934 s each on 16 vCPUs (AMD EPYC 9755, Intel Xeon 6975P-C).", "r²SCAN relaxations and single points along a slip, in the DFT code, in which at least one calculation stopped for want of memory, 18 runs (24 atoms): 1,208 to 2,467 s each on 16 vCPUs (AMD EPYC 9755, Intel Xeon 6975P-C, Intel Xeon Platinum 8259CL, Intel Xeon Platinum 8488C).", "PBEsol search for the perfect crystal's volume, in the DFT code (2 atoms): 5 s on 8 vCPUs (AMD EPYC 9755).", "PBEsol single points on r²SCAN's structures, in the DFT code (24 atoms): 62 s on one H100.", "RPBE search for the perfect crystal's volume, in the DFT code (2 atoms): 7 s on 8 vCPUs (AMD EPYC 9755).", "RPBE single points on r²SCAN's structures, in the DFT code (24 atoms): 73 s on one H100.", "LDA search for the perfect crystal's volume, in the DFT code (2 atoms): 15 s on 8 vCPUs (AMD EPYC 9755).", "LDA single points on r²SCAN's structures, in the DFT code (24 atoms): 36 s on one H100."]}